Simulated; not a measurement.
{"material": "P6₃/mmc MoS₂(0001) on P6₃/mmc GaSe(0001)", "family": "junctions of semiconductors and insulators", "design": {"substrate": "GaSe P6_3/mmc", "film": "MoS2", "fit": 1}, "method": "One abrupt interface between two stoichiometric slabs in vacuum, at 0 K, with the film strained to the substrate. Indices are on the axes of each space group's standard setting. Each crystal was relaxed beforehand in r²SCAN+rVV10 in VASP. The learned potential PET-MAD ranked its faces and endings, and with D3 chose the arrangement, and but for magnetic metals and some other magnets set the film's thinning and inner displacements and each slab's far face, which DFT holds as they are. r²SCAN+rVV10 in our DFT code (PAW, 480 eV, dipole correction) relaxed up to 6 Å on each side of the interface, and the same atoms of each slab alone, for up to three pairs of endings. The values are those of the pair with the highest work of separation less the cost of its two cuts, which is the potential's less what the bare slabs gain in DFT. Band edges are those of the unstrained bulk crystals in HSE06, plus any spin–orbit shift from r²SCAN in VASP, lined up by the atoms' potentials in each slab's middle, and followed to the interface along any field there.", "check_against_measurements": {"summary": "The valence offsets were compared with published measurements on 103 pairs, whatever face was measured, and the conduction offsets on 40, many of them derived from measured gaps. They were 0.91 and 0.93 eV off (root mean square). Half of the valence offsets were within 0.38 eV, but 19 missed by over 1 eV, and the worst by 3.9 eV. Sorted afterwards, those with a face that is said to be made neutral by a partly filled plane, or with a warning of a field, did no better than predicting no change, and those with a gap of over 6 eV were about 1.2 eV off. The work and the dipole are unchecked. About a fifth of the library was added after this comparison: most of its magnets, ordered alloys and semimetals, every crystal of over 24 atoms, and those with Pr, Nd or a noble gas.", "properties": {"valence offset": {"bar": "missed, with a mean error in a change of 0.92 eV, against a bar of 0.35 and 1.76 for predicting no change", "least_change_taken_as_resolved": "0.95 eV"}, "conduction offset": {"bar": "missed, with a mean error in a change of 0.70 eV, against a bar of 0.35 and 1.42 for predicting no change", "least_change_taken_as_resolved": "0.95 eV"}}}, "warnings": ["Nothing tests how far the two crystals would react in time, or whether this interface could be grown. Other faces, endings or oxygen contents can give very different values."], "substrate": {"formula": "GaSe", "space_group": "P6_3/mmc", "lattice_lengths_A": [3.757, 3.757, 16.024], "face": "(0001)", "cells_in_the_ending": 1, "outer_planes_before_relaxing": "Se, Ga at 1.2 Å", "on_the_relaxed_bare_face": "each element's outermost atom lies at a depth of 0.0 Å for Se and 1.2 Å for Ga", "hse06_gap_eV": 1.79, "r2scan_rvv10_gap_without_spin_orbit_coupling_eV": 1.41, "spin_orbit_coupling_included": true, "bare_ionisation_energy_eV": 5.44, "bare_electron_affinity_eV": 3.64}, "film": {"formula": "MoS2", "space_group": "P6_3/mmc", "lattice_lengths_A": [3.175, 3.175, 12.402], "face": "(0001)", "cells_in_the_ending": 1, "outer_planes_before_relaxing": "S, Mo at 1.6 Å", "on_the_relaxed_bare_face": "each element's outermost atom lies at a depth of 0.0 Å for S and 1.5 Å for Mo", "note": "The lattice lengths are the unstrained crystal's, and the bare levels the strained film's.", "hse06_gap_eV": 1.45, "r2scan_rvv10_gap_without_spin_orbit_coupling_eV": 1.01, "spin_orbit_coupling_included": true, "bare_ionisation_energy_eV": 5.85, "bare_electron_affinity_eV": 4.41}, "fit": "4 cells of MoS₂(0001) on 3 of GaSe(0001), with [2-1-10] along [1-100], in 36.7 Å² and 84 atoms; the film is strained by +2.5% and +2.5% in the plane and −0.8% along its normal", "values": {"valence_offset_eV": -0.32, "conduction_offset_eV": -0.67, "work_of_separation_J_per_m2": 0.25, "shortest_distance_across_A": 3.54, "interface_dipole_eV": 0.09, "alignment": "staggered (type II), with the lower conduction edge in MoS₂ and the higher valence edge in GaSe"}, "standard_errors": {}, "definitions": {"valence_offset_eV": "The film's valence edge less the substrate's.", "conduction_offset_eV": "The film's conduction edge less the substrate's.", "work_of_separation_J_per_m2": "The energy to part the interface into two relaxed slabs, with the film still strained.", "shortest_distance_across_A": "The shortest distance between an atom of the substrate and one of the film.", "interface_dipole_eV": "How far joining raises the film's levels against the substrate's, from where a common vacuum level puts them."}, "search": ["the learned potential PET-MAD, with D3's dispersion, relaxed 32 placings, and has a work of separation of 0.30 J/m² for this one", "GaSe ends, before relaxing and in one cell of its face, in Se, Ga at 1.2 Å", "MoS₂ ends, before relaxing and in one cell of its face, in S, Mo at 1.6 Å"], "other_endings": [], "bonding": "shortest distance across 3.54 Å (S–Se, the film's atom first); contacts within 1.17 times their covalent radii and 0.7 Å of both atoms' shortest: none", "structure": {"cell_A": [[0.0, 6.508, 0.0], [-5.636, -3.254, 0.0], [0.0, 0.0, 60.48]], "symbols": "Se Ga Ga Se Se Ga Ga Se Se Ga Ga Se Se Ga Ga Se Se Ga Ga Se Se Ga Ga Se Se Ga Ga Se Se Ga Ga Se Se Ga Ga Se S Mo S S Mo S S Mo S S Mo S S Mo S S Mo S S Mo S S Mo S S Mo S S Mo S S Mo S S Mo S S Mo S S Mo S S Mo S S Mo S", "substrate_atoms": 36, "positions_from_the_learned_potential_A": [[-3.76, 2.17, 7.45], [-1.88, 1.09, 8.62], [-1.88, 1.08, 11.06], [-3.76, 2.17, 12.22], [-1.88, 1.08, 15.48], [-3.76, 2.17, 16.64], [-3.76, 2.17, 19.07], [-1.88, 1.08, 20.23], [-3.76, 2.17, 23.49], [-1.88, 1.08, 24.65], [-1.88, 1.08, 27.09], [-3.75, 2.17, 28.24], [-0.0, 2.17, 7.45], [-3.76, -2.17, 8.62], [-3.76, 4.34, 11.06], [0.0, 2.17, 12.22], [-3.76, -2.17, 15.48], [0.0, 2.17, 16.64], [0.0, 2.17, 19.07], [-3.76, -2.17, 20.23], [0.0, 2.17, 23.49], [-3.76, -2.17, 24.65], [-3.76, 4.34, 27.09], [-0.01, 2.17, 28.24], [-1.88, -1.08, 7.45], [-0.0, 4.34, 8.62], [-5.64, 1.08, 11.06], [-1.88, 5.42, 12.22], [0.0, 4.34, 15.48], [-1.88, 5.42, 16.64], [-1.88, 5.42, 19.07], [0.0, 4.34, 20.23], [-1.88, 5.42, 23.49], [-0.0, 4.34, 24.65], [-0.0, 4.34, 27.09], [-1.88, 5.42, 28.25], [-0.91, 5.01, 53.03], [-1.85, 0.13, 51.49], [-0.91, 5.02, 49.96], [-1.85, 0.13, 46.92], [-0.91, 5.01, 45.38], [-1.85, 0.13, 43.85], [-0.91, 5.01, 40.76], [-1.85, 0.13, 39.23], [-0.91, 5.01, 37.69], [-1.85, 0.14, 34.67], [-0.91, 5.02, 33.13], [-1.84, 0.15, 31.6], [-0.91, 1.76, 53.03], [-1.85, 3.39, 51.49], [-0.91, 1.76, 49.96], [-1.85, 3.38, 46.92], [-0.91, 1.76, 45.38], [-1.85, 3.38, 43.85], [-0.91, 1.76, 40.76], [-1.85, 3.38, 39.23], [-0.91, 1.76, 37.69], [-1.84, 3.39, 34.67], [-0.9, 1.76, 33.13], [-1.84, 3.39, 31.59], [-3.73, 3.39, 53.03], [-4.67, -1.5, 51.49], [-3.73, 3.39, 49.96], [-4.66, -1.5, 46.92], [-3.73, 3.38, 45.38], [-4.66, -1.5, 43.85], [-3.73, 3.38, 40.76], [-4.66, -1.5, 39.23], [-3.73, 3.38, 37.69], [-4.66, -1.49, 34.67], [-3.72, 3.38, 33.13], [-4.65, -1.5, 31.6], [-3.73, 0.13, 53.03], [-4.67, 1.76, 51.49], [-3.73, 0.13, 49.96], [-4.66, 1.76, 46.92], [-3.73, 0.13, 45.38], [-4.66, 1.76, 43.85], [-3.73, 0.13, 40.76], [-4.66, 1.76, 39.23], [-3.73, 0.13, 37.69], [-4.67, 1.76, 34.67], [-3.72, 0.13, 33.13], [-4.68, 1.76, 31.6]], "relaxed_positions_A": [[-3.76, 2.17, 7.45], [-1.88, 1.09, 8.62], [-1.88, 1.08, 11.06], [-3.76, 2.17, 12.22], [-1.88, 1.08, 15.48], [-3.76, 2.17, 16.64], [-3.76, 2.17, 19.07], [-1.88, 1.08, 20.23], [-3.76, 2.17, 23.49], [-1.88, 1.08, 24.64], [-1.88, 1.08, 27.07], [-3.75, 2.17, 28.23], [-0.0, 2.17, 7.45], [-3.76, -2.17, 8.62], [-3.76, 4.34, 11.06], [0.0, 2.17, 12.22], [-3.76, -2.17, 15.48], [0.0, 2.17, 16.64], [0.0, 2.17, 19.07], [-3.76, -2.17, 20.23], [0.0, 2.17, 23.49], [-3.76, -2.17, 24.65], [-3.76, 4.34, 27.08], [-0.01, 2.17, 28.23], [-1.88, -1.08, 7.45], [-0.0, 4.34, 8.62], [-5.64, 1.08, 11.06], [-1.88, 5.42, 12.22], [0.0, 4.34, 15.48], [-1.88, 5.42, 16.64], [-1.88, 5.42, 19.07], [0.0, 4.34, 20.23], [-1.88, 5.42, 23.49], [0.0, 4.34, 24.65], [-0.0, 4.34, 27.08], [-1.88, 5.42, 28.23], [-0.91, 5.01, 53.1], [-1.85, 0.13, 51.57], [-0.91, 5.02, 50.03], [-1.85, 0.13, 47.0], [-0.91, 5.01, 45.46], [-1.85, 0.13, 43.93], [-0.91, 5.01, 40.84], [-1.85, 0.13, 39.31], [-0.91, 5.01, 37.77], [-1.85, 0.13, 34.68], [-0.91, 5.01, 33.15], [-1.85, 0.14, 31.62], [-0.91, 1.76, 53.1], [-1.85, 3.39, 51.57], [-0.91, 1.76, 50.03], [-1.85, 3.39, 47.0], [-0.91, 1.76, 45.46], [-1.85, 3.39, 43.93], [-0.91, 1.76, 40.84], [-1.85, 3.39, 39.31], [-0.91, 1.76, 37.77], [-1.85, 3.38, 34.68], [-0.9, 1.76, 33.15], [-1.85, 3.38, 31.61], [-3.73, 3.39, 53.1], [-4.66, -1.49, 51.57], [-3.73, 3.39, 50.03], [-4.66, -1.5, 47.0], [-3.73, 3.39, 45.46], [-4.66, -1.5, 43.93], [-3.73, 3.38, 40.84], [-4.66, -1.5, 39.31], [-3.73, 3.39, 37.77], [-4.66, -1.5, 34.68], [-3.73, 3.38, 33.15], [-4.66, -1.5, 31.62], [-3.73, 0.13, 53.1], [-4.66, 1.76, 51.57], [-3.73, 0.14, 50.03], [-4.66, 1.76, 47.0], [-3.73, 0.13, 45.46], [-4.66, 1.76, 43.93], [-3.73, 0.13, 40.84], [-4.66, 1.76, 39.31], [-3.73, 0.13, 37.77], [-4.67, 1.76, 34.68], [-3.73, 0.13, 33.15], [-4.68, 1.75, 31.62]], "largest_force_eV_per_A": 0.02}, "run_times": ["structure search with the learned potential PET-MAD and D3 (84 atoms): 125 s on 16 vCPUs (AMD EPYC).", "r²SCAN+rVV10 potentials and edges of a bulk crystal in our DFT code, 2 runs (6 to 8 atoms): 5 to 7 s each on 16 vCPUs (Intel Xeon).", "HSE06 band edges of a bulk crystal in our DFT code, 2 runs (6 to 8 atoms): 6 to 7 s each on 16 vCPUs (AMD EPYC).", "r²SCAN+rVV10 relaxation of a slab in our DFT code, 3 runs (36 to 84 atoms): 46 to 353 s each on 16 vCPUs (AMD EPYC, Intel Xeon).", "r²SCAN+rVV10 single point of a slab in our DFT code, 3 runs (36 to 84 atoms): 18 to 168 s each on 16 vCPUs (AMD EPYC, Intel Xeon)."]}